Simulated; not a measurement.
{"formula": "Ba2GeN2", "space_group": "Cmce", "property": "phonon spectrum", "method": {"name": "harmonic phonons by finite displacements in r²SCAN", "program": "The DFT code for the forces and phonopy 4.13 for the interpolation, with our own scripts for the force constants and sums", "known_error": "In our tests on crystals that r²SCAN makes metals without moments, the entropy at 298 K was typically 2% from the measured one and at worst 13% too low (13 crystals), the highest optical frequency at Γ, without any longitudinal shift, typically 4% and at worst 14% (14), and the zone's boundary wasn't tested."}, "notes": ["The force constants are from frozen waves at 6 distinct wavevectors, on a superlattice that is at least 11 Å across. The softest waves were calculated again with more k-points.", "The electrons are smeared by 0.15 eV, which weakens any anomaly that comes from the Fermi surface.", "The sums over the modes are given whether or not the crystal survives to each temperature, and leave out anharmonicity, thermal expansion and the electrons' part.", "The k-points can move a metal's low modes far: in our tests a denser mesh raised one by half in one metal, and made a large imaginary one real in another.", "An instability that the Fermi surface causes between the calculated wavevectors could be missed, as could a weak one to a uniform strain.", "The Debye temperature is that of a Debye spectrum with the same mean frequency, and can lie far from the usual one, which rests on the sound waves.", "The dispersion's lines are in the reciprocal axes of the conventional cell, and run from Γ up to the wave that doubles the primitive cell. A point with * is interpolated, which is least sure for the lowest branches, and can make a real mode imaginary.", "Wavevectors q are in the reciprocal axes of the conventional cell. After ≡ comes the shortest equivalent one."], "caution": "Some of these results are doubtful; see the notes after them.", "values": {"has_imaginary_modes": false, "highest_frequency_cm-1": 640, "optical_frequencies_at_gamma_cm-1": [33, 46, 46, 59, 67, 68, 68, 76, 77, 81, 82, 85, 87, 92, 96, 97, 100, 103, 104, 108, 109, 113, 114, 115, 115, 117, 129, 131, 132, 136, 142, 152, 157, 164, 166, 171, 178, 180, 195, 214, 252, 268, 269, 283, 285, 364, 395, 411, 419, 552, 553, 554, 571, 594, 602, 628, 640], "frequencies_at_zone_boundary_cm-1": {"q = (0, 0, 1/2)": [19, 19, 27, 27, 46, 46, 60, 60, 66, 66, 74, 74, 81, 81, 87, 87, 93, 93, 94, 94, 107, 107, 111, 111, 116, 116, 119, 119, 131, 131, 131, 131, 134, 134, 163, 163, 165, 165, 174, 174, 175, 175, 240, 240, 268, 268, 284, 284, 383, 383, 416, 416, 552, 552, 562, 562, 600, 600, 634, 634], "q = (1, 0, 0) ≡ (0, 1, 0)": [47, 47, 50, 51, 51, 56, 60, 62, 66, 68, 69, 73, 77, 82, 84, 85, 90, 90, 97, 100, 100, 101, 108, 115, 115, 117, 118, 121, 124, 125, 131, 136, 143, 153, 155, 157, 160, 164, 164, 166, 167, 191, 218, 251, 264, 271, 285, 292, 386, 389, 389, 414, 564, 570, 574, 590, 594, 601, 611, 630], "q = (1/2, 1/2, 0)": [47, 47, 54, 54, 59, 59, 64, 64, 67, 67, 73, 73, 79, 79, 83, 83, 96, 96, 98, 98, 105, 105, 111, 111, 128, 128, 131, 131, 135, 135, 142, 142, 161, 161, 166, 166, 222, 222, 228, 228, 253, 253, 257, 257, 285, 285, 296, 296, 390, 390, 415, 415, 554, 554, 562, 562, 593, 593, 608, 608], "q = (1, 0, 1/2) ≡ (0, 1, 1/2)": [50, 50, 51, 51, 56, 56, 56, 56, 70, 70, 73, 73, 82, 82, 86, 86, 87, 87, 95, 95, 100, 100, 112, 112, 113, 113, 118, 118, 134, 134, 136, 136, 144, 144, 158, 158, 161, 161, 166, 166, 170, 170, 240, 240, 267, 267, 289, 289, 383, 383, 405, 405, 566, 566, 580, 580, 599, 599, 621, 621], "q = (1/2, 1/2, 1/2)": [51, 51, 55, 55, 60, 60, 63, 63, 67, 67, 68, 68, 81, 81, 83, 83, 92, 92, 99, 99, 107, 107, 111, 111, 126, 126, 130, 130, 137, 137, 141, 141, 161, 161, 166, 166, 223, 223, 227, 227, 253, 253, 256, 256, 290, 290, 292, 292, 391, 391, 415, 415, 556, 556, 560, 560, 593, 593, 608, 608]}, "dispersion_cm-1": {"(ζ, 0, 0)": {"ζ = 0": [0, 0, 0, 33, 45, 46, 59, 67, 68, 68, 76, 77, 81, 82, 85, 87, 92, 96, 97, 100, 103, 104, 108, 109, 113, 114, 115, 115, 117, 129, 131, 132, 136, 142, 152, 157, 164, 166, 171, 178, 180, 195, 214, 252, 268, 269, 283, 285, 364, 395, 411, 419, 551, 553, 554, 571, 594, 602, 628, 640], "ζ = 1/2*": [40, 50, 52, 58, 59, 60, 61, 66, 68, 69, 74, 74, 76, 77, 84, 87, 88, 90, 93, 101, 108, 110, 113, 120, 123, 127, 128, 132, 134, 138, 139, 141, 161, 162, 164, 165, 217, 227, 229, 234, 251, 254, 255, 260, 270, 280, 296, 307, 388, 406, 407, 408, 554, 556, 560, 568, 586, 590, 609, 612], "ζ = 1": [47, 47, 50, 51, 51, 56, 60, 62, 66, 68, 69, 73, 77, 82, 84, 85, 90, 90, 97, 100, 100, 101, 108, 115, 115, 117, 118, 121, 124, 125, 131, 136, 143, 153, 155, 157, 160, 164, 164, 166, 167, 191, 218, 251, 264, 271, 285, 292, 386, 389, 389, 414, 564, 570, 574, 590, 594, 601, 611, 630]}, "(0, ζ, 0)": {"ζ = 0": [0, 0, 0, 33, 45, 46, 59, 67, 68, 68, 76, 77, 81, 82, 85, 87, 92, 96, 97, 100, 103, 104, 108, 109, 113, 114, 115, 115, 117, 129, 131, 132, 136, 142, 152, 157, 164, 166, 171, 178, 180, 195, 214, 252, 268, 269, 283, 285, 364, 395, 411, 419, 551, 553, 554, 571, 594, 602, 628, 640], "ζ = 1/2*": [27, 27, 42, 49, 49, 55, 56, 58, 67, 68, 75, 77, 78, 84, 86, 87, 90, 93, 95, 98, 101, 103, 107, 115, 115, 115, 116, 118, 118, 132, 132, 136, 139, 144, 157, 158, 159, 165, 166, 172, 174, 193, 216, 252, 274, 274, 278, 284, 374, 386, 406, 418, 557, 559, 562, 578, 595, 606, 619, 635], "ζ = 1": [47, 47, 50, 51, 51, 56, 60, 62, 66, 68, 69, 73, 77, 82, 84, 85, 90, 90, 97, 100, 100, 101, 108, 115, 115, 117, 118, 121, 124, 125, 131, 136, 143, 153, 155, 157, 160, 164, 164, 166, 167, 191, 218, 251, 264, 271, 285, 292, 386, 389, 389, 414, 564, 570, 574, 590, 594, 601, 611, 630]}, "(0, 0, ζ)": {"ζ = 0": [0, 0, 0, 33, 45, 46, 59, 67, 68, 68, 76, 77, 81, 82, 85, 87, 92, 96, 97, 100, 103, 104, 108, 109, 113, 114, 115, 115, 117, 129, 131, 132, 136, 142, 152, 157, 164, 166, 171, 178, 180, 195, 214, 252, 268, 269, 283, 285, 364, 395, 411, 419, 551, 553, 554, 571, 594, 602, 628, 640], "ζ = 1/4*": [9, 13, 24, 28, 40, 51, 61, 62, 68, 68, 69, 78, 82, 84, 85, 86, 92, 94, 95, 97, 104, 109, 109, 112, 113, 115, 116, 120, 120, 127, 132, 133, 135, 140, 155, 161, 163, 167, 172, 178, 179, 182, 226, 249, 268, 269, 283, 285, 371, 392, 413, 419, 551, 553, 556, 568, 596, 602, 630, 638], "ζ = 1/2": [19, 19, 27, 27, 46, 46, 60, 60, 66, 66, 74, 74, 81, 81, 87, 87, 93, 93, 94, 94, 107, 107, 111, 111, 116, 116, 119, 119, 131, 131, 131, 131, 134, 134, 163, 163, 165, 165, 174, 174, 175, 175, 240, 240, 268, 268, 284, 284, 383, 383, 416, 416, 552, 552, 562, 562, 600, 600, 634, 634]}}, "density_of_states": {"bin_width_cm-1": 40, "percent_of_modes": [2, 20, 20, 14, 9, 5, 6, 4, 0, 3, 3, 0, 0, 3, 6, 4]}, "mean_frequency_cm-1": 210, "mean_frequency_by_element_cm-1": {"Ba": 89, "Ge": 174, "N": 349}, "debye_temperature_of_the_mean_frequency_K": 403, "widest_gap_cm-1": 132, "branch_groups": [{"branches": 48, "range_cm-1": [0, 307], "kinetic_energy_percent": {"Ba": 50, "N": 28, "Ge": 22}}, {"branches": 4, "range_cm-1": [364, 419], "kinetic_energy_percent": {"N": 89, "Ge": 11}}, {"branches": 8, "range_cm-1": [551, 640], "kinetic_energy_percent": {"N": 87, "Ge": 13}}], "zero_point_energy_meV_per_atom": 39.1, "vibrational_free_energy_meV_per_atom": {"50 K": 38, "100 K": 33, "200 K": 13, "298 K": -18, "600 K": -152, "1000 K": -388}, "vibrational_entropy_J_per_K_mol_atoms": {"50 K": 5.1, "100 K": 13.3, "200 K": 25.5, "298 K": 33.9, "600 K": 50.2, "1000 K": 62.7}, "isochoric_heat_capacity_J_per_K_mol_atoms": {"50 K": 8.6, "100 K": 14.9, "200 K": 20.0, "298 K": 22.1, "600 K": 24.1, "1000 K": 24.6}, "isochoric_specific_heat_at_298_K_J_per_g_K": 0.295, "mean_on_site_force_constant_N_per_m": {"Ba": 76, "Ge": 214, "N": 125}, "rms_displacement_along_one_axis_at_298_K_Å": {"Ba": 0.109, "Ge": 0.107, "N": 0.122}, "rms_displacement_along_one_axis_at_0_K_Å": {"Ba": 0.04, "Ge": 0.045, "N": 0.069}, "rms_displacement_by_axis_at_298_K_Å": {"Ba": {"a": 0.114, "b": 0.104, "c": 0.109}, "Ge": {"a": 0.119, "b": 0.096, "c": 0.104}, "N": {"a": 0.146, "b": 0.098, "c": 0.118}}}, "structure": {"cell": {"a": 5.857, "b": 11.849, "c": 12.926}, "sites": [["Ba", "8f", 0, 0.0486, 0.1438], ["Ba", "8f", 0, 0.1453, 0.5628], ["Ge", "8f", 0, 0.2415, 0.3275], ["N", "8f", 0, 0.0876, 0.3596], ["N", "8f", 0, 0.164, 0.9416]], "relaxed_in": "r²SCAN", "starting_structure": "a guess, made by putting other elements into another crystal's structure, and relaxing or resizing it with learned potentials"}, "ground_state": {"method": "r²SCAN", "program": "dft", "energy_above_hull_meV_per_atom": 38, "magnetic_order": "none"}, "notes_on_the_results": {"notes": ["The zone's boundary is listed only where a wave doubles the cell. The softest mode there has 72% of its kinetic energy on Ba and 21% on Ge, and moves the atoms mostly along a.", "It's calculated as a metal, without LO–TO splitting, so if the real crystal has a gap, the top of each band of modes may be too low.", "The remaining notes are on the crystal's structure and ground state.", "The ground state's bands, in r²SCAN, touch or overlap only slightly, and that functional can close a real gap."]}, "run_times": {"this_property": ["r²SCAN single point, 98 runs: from 15 s (20 atoms, 128 k-points) to 2.5 min (40 atoms, 192 k-points) on 16 vCPUs, summing to 90 min.", "phonopy, phonon spectrum and thermal properties from given force constants (20 atoms): 2 s on 4 vCPUs (Intel Xeon).", "phonopy, phonon density of states from given force constants (20 atoms): 1 s on 4 vCPUs (Intel Xeon).", "phonopy, phonon dispersion from given force constants (20 atoms): 1 s on 4 vCPUs (Intel Xeon).", "Together these used 24 vCPU-hours."]}}